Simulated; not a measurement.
{"material": "P-6m2 InSe(0001) on Fm-3m CaO(100)", "family": "junctions of semiconductors and insulators", "design": {"substrate": "CaO", "film": "InSe P-6m2", "fit": 1}, "method": "One abrupt interface between two stoichiometric slabs in vacuum, at 0 K, with the film strained to the substrate. Indices are on the axes of each space group's standard setting. Each crystal was relaxed beforehand in r²SCAN+rVV10 in VASP. The learned potential PET-MAD ranked its faces and endings, and with D3 chose the arrangement, and but for magnetic metals and some other magnets set the film's thinning and inner displacements and each slab's far face, which DFT holds as they are. r²SCAN+rVV10 in our DFT code (PAW, 480 eV, dipole correction) relaxed up to 6 Å on each side of the interface, and the same atoms of each slab alone, for up to three pairs of endings. The values are those of the pair with the highest work of separation less the cost of its two cuts, which is the potential's less what the bare slabs gain in DFT. Band edges are those of the unstrained bulk crystals in HSE06, plus any spin–orbit shift from r²SCAN in VASP, lined up by the atoms' potentials in each slab's middle, and followed to the interface along any field there.", "check_against_measurements": {"summary": "The valence offsets were compared with published measurements on 103 pairs, whatever face was measured, and the conduction offsets on 40, many of them derived from measured gaps. They were 0.91 and 0.93 eV off (root mean square). Half of the valence offsets were within 0.38 eV, but 19 missed by over 1 eV, and the worst by 3.9 eV. Sorted afterwards, those with a face that is said to be made neutral by a partly filled plane, or with a warning of a field, did no better than predicting no change, and those with a gap of over 6 eV were about 1.2 eV off. The work and the dipole are unchecked. About a fifth of the library was added after this comparison: most of its magnets, ordered alloys and semimetals, every crystal of over 24 atoms, and those with Pr, Nd or a noble gas.", "properties": {"valence offset": {"bar": "missed, with a mean error in a change of 0.92 eV, against a bar of 0.35 and 1.76 for predicting no change", "least_change_taken_as_resolved": "0.95 eV"}, "conduction offset": {"bar": "missed, with a mean error in a change of 0.70 eV, against a bar of 0.35 and 1.42 for predicting no change", "least_change_taken_as_resolved": "0.95 eV"}}}, "known_limit": "Our DFT code often warns that a k-mesh, which is shifted off Γ, lacks the crystal's symmetry. For 107 bulk crystals with that warning, the HSE06 gaps were within 0.1 eV of VASP's. Its effect on the slabs is untested.", "warnings": ["Nothing tests how far the two crystals would react in time, or whether this interface could be grown. Other faces, endings or oxygen contents can give very different values."], "substrate": {"formula": "CaO", "space_group": "Fm-3m", "lattice_lengths_A": [4.793, 4.793, 4.793], "face": "(100)", "cells_in_the_ending": 1, "outer_planes_before_relaxing": "CaO, CaO at 2.4 Å", "on_the_relaxed_bare_face": "each element's outermost atom lies at a depth of 0.0 Å for Ca and 0.0 Å for O", "hse06_gap_eV": 5.31, "r2scan_rvv10_gap_without_spin_orbit_coupling_eV": 4.16, "spin_orbit_coupling_included": false, "bare_ionisation_energy_eV": 5.2, "bare_electron_affinity_eV": -0.12}, "film": {"formula": "InSe", "space_group": "P-6m2", "lattice_lengths_A": [4.026, 4.026, 16.891], "face": "(0001)", "cells_in_the_ending": 1, "outer_planes_before_relaxing": "Se, In at 1.3 Å", "on_the_relaxed_bare_face": "each element's outermost atom lies at a depth of 0.0 Å for Se and 1.3 Å for In", "note": "The lattice lengths are the unstrained crystal's, and the bare levels the strained film's.", "hse06_gap_eV": 1.1, "r2scan_rvv10_gap_without_spin_orbit_coupling_eV": 0.79, "spin_orbit_coupling_included": true, "bare_ionisation_energy_eV": 5.64, "bare_electron_affinity_eV": 4.54}, "fit": "5 cells of InSe(0001) on 6 of CaO(100), with [10-10] along [011], in 68.9 Å² and 176 atoms; the film is strained by +1.0% and −2.8% in the plane and +0.7% along its normal", "values": {"valence_offset_eV": -0.17, "conduction_offset_eV": -4.38, "work_of_separation_J_per_m2": 0.35, "shortest_distance_across_A": 3.19, "interface_dipole_eV": 0.27, "alignment": "staggered (type II), with the lower conduction edge in InSe and the higher valence edge in CaO"}, "standard_errors": {}, "definitions": {"valence_offset_eV": "The film's valence edge less the substrate's.", "conduction_offset_eV": "The film's conduction edge less the substrate's.", "work_of_separation_J_per_m2": "The energy to part the interface into two relaxed slabs, with the film still strained.", "shortest_distance_across_A": "The shortest distance between an atom of the substrate and one of the film.", "interface_dipole_eV": "How far joining raises the film's levels against the substrate's, from where a common vacuum level puts them."}, "search": ["the learned potential PET-MAD, with D3's dispersion, relaxed 32 placings, and has a work of separation of 0.55 J/m² for this one", "CaO ends, before relaxing and in one cell of its face, in CaO, CaO at 2.4 Å", "InSe ends, before relaxing and in one cell of its face, in Se, In at 1.3 Å"], "other_endings": [], "bonding": "shortest distance across 3.19 Å (Se–Ca, the film's atom first); contacts within 1.17 times their covalent radii and 0.7 Å of both atoms' shortest: Se–Ca 7.3 per nm² at 3.19–3.41 Å", "structure": {"cell_A": [[-6.778, 0.0, 0.0], [-3.389, -10.168, 0.0], [0.0, 0.0, 64.0]], "symbols": "Ca O Ca O Ca O Ca O Ca O Ca O Ca O Ca O Ca O Ca O Ca O Ca O Ca O Ca O Ca O Ca O Ca O Ca O Ca O Ca O Ca O Ca O Ca O Ca O Ca O Ca O Ca O Ca O Ca O Ca O Ca O Ca O Ca O Ca O Ca O Ca O Ca O Ca O Ca O Ca O Ca O Ca O Ca O Ca O Ca O Ca O Ca O Ca O Se In In Se Se In In Se Se In In Se Se In In Se Se In In Se Se In In Se Se In In Se Se In In Se Se In In Se Se In In Se Se In In Se Se In In Se Se In In Se Se In In Se Se In In Se Se In In Se Se In In Se Se In In Se Se In In Se Se In In Se", "substrate_atoms": 96, "positions_from_the_learned_potential_A": [[-5.08, -5.09, 6.61], [-6.78, -6.78, 6.64], [-6.78, -6.78, 8.98], [-5.08, -5.08, 8.99], [-5.08, -5.08, 11.37], [-6.78, -6.78, 11.37], [-6.78, -6.78, 13.77], [-5.08, -5.08, 13.77], [-5.08, -5.08, 16.16], [-6.78, -6.78, 16.16], [-6.78, -6.78, 18.56], [-5.08, -5.08, 18.56], [-5.08, -5.08, 20.96], [-6.78, -6.78, 20.93], [-6.78, -6.79, 23.34], [-5.08, -5.08, 23.25], [-5.08, -1.7, 6.61], [-6.78, -3.39, 6.64], [-6.78, -3.39, 8.98], [-5.08, -1.69, 8.99], [-5.08, -1.69, 11.37], [-6.78, -3.39, 11.37], [-6.78, -3.39, 13.77], [-5.08, -1.69, 13.77], [-5.08, -1.69, 16.16], [-6.78, -3.39, 16.16], [-6.78, -3.39, 18.56], [-5.08, -1.69, 18.56], [-5.08, -1.69, 20.96], [-6.78, -3.39, 20.92], [-6.78, -3.39, 23.34], [-5.08, -1.69, 23.25], [-8.47, -5.09, 6.61], [-3.39, -6.78, 6.64], [-3.39, -6.78, 8.98], [-1.7, -5.08, 8.99], [-1.69, -5.08, 11.37], [-3.39, -6.78, 11.37], [-3.39, -6.78, 13.77], [-1.69, -5.08, 13.77], [-1.69, -5.08, 16.16], [-3.39, -6.78, 16.16], [-3.39, -6.78, 18.56], [-1.69, -5.08, 18.56], [-1.69, -5.08, 20.96], [-3.39, -6.77, 20.93], [-3.39, -6.77, 23.35], [-8.47, -5.08, 23.25], [-1.69, -1.7, 6.61], [-3.39, -3.39, 6.64], [-3.39, -3.39, 8.98], [-1.7, -1.69, 8.99], [-1.69, -1.69, 11.37], [-3.39, -3.39, 11.37], [-3.39, -3.39, 13.77], [-1.69, -1.69, 13.77], [-1.69, -1.69, 16.16], [-3.39, -3.39, 16.16], [-3.39, -3.39, 18.56], [-1.69, -1.69, 18.56], [-1.69, -1.69, 20.96], [-3.39, -3.39, 20.93], [-3.39, -3.39, 23.35], [-1.69, -1.69, 23.25], [-5.08, -8.48, 6.61], [-3.39, -0.0, 6.64], [-3.39, -0.0, 8.98], [-5.08, -8.47, 8.99], [-5.08, -8.47, 11.37], [-3.39, 0.0, 11.37], [-3.39, 0.0, 13.77], [-5.08, -8.47, 13.77], [-5.08, -8.47, 16.16], [-3.39, 0.0, 16.16], [-6.78, -10.17, 18.56], [-5.08, -8.47, 18.56], [-5.08, -8.47, 20.96], [-6.78, -10.17, 20.93], [-3.39, -0.01, 23.35], [-5.08, -8.47, 23.25], [-8.47, -8.48, 6.61], [-6.78, -0.0, 6.64], [-6.78, -0.0, 8.98], [-8.47, -8.47, 8.99], [-8.47, -8.47, 11.37], [-10.17, -10.17, 11.37], [-6.78, 0.0, 13.77], [-8.47, -8.47, 13.77], [-8.47, -8.47, 16.16], [-10.17, -10.17, 16.16], [-6.78, 0.0, 18.56], [-8.47, -8.47, 18.56], [-8.47, -8.47, 20.96], [-10.17, -10.16, 20.93], [-3.39, -10.16, 23.34], [-8.47, -8.47, 23.25], [-5.62, -9.48, 57.39], [-7.91, -9.48, 56.1], [-7.91, -9.48, 53.31], [-5.62, -9.48, 52.02], [-3.35, -1.35, 48.87], [-5.64, -9.49, 47.59], [-5.64, -9.48, 44.8], [-3.34, -1.35, 43.51], [-5.62, -9.48, 40.37], [-7.92, -9.48, 39.08], [-7.91, -9.48, 36.29], [-5.62, -9.48, 35.01], [-3.35, -1.35, 31.86], [-5.64, -9.49, 30.59], [-5.61, -9.51, 27.8], [-3.33, -1.36, 26.47], [-5.62, -1.35, 57.39], [-1.13, -1.35, 56.1], [-1.13, -1.35, 53.31], [-5.62, -1.35, 52.02], [-6.74, -3.39, 48.87], [-5.64, -1.36, 47.59], [-5.64, -1.35, 44.8], [-6.73, -3.38, 43.51], [-5.62, -1.35, 40.37], [-1.14, -1.35, 39.08], [-1.13, -1.35, 36.29], [-5.62, -1.35, 35.01], [-6.74, -3.39, 31.86], [-5.64, -1.35, 30.59], [-5.61, -1.36, 27.8], [-6.71, -3.4, 26.51], [-5.62, -5.42, 57.39], [-7.91, -5.42, 56.1], [-7.91, -5.41, 53.31], [-5.62, -5.41, 52.02], [-6.74, -7.45, 48.87], [-5.64, -5.42, 47.59], [-5.64, -5.42, 44.8], [-6.73, -7.45, 43.51], [-5.62, -5.42, 40.37], [-7.92, -5.42, 39.08], [-7.91, -5.41, 36.29], [-5.62, -5.41, 35.01], [-6.74, -7.45, 31.86], [-5.64, -5.42, 30.59], [-5.61, -5.44, 27.8], [-6.71, -7.47, 26.5], [-2.23, -3.38, 57.39], [-4.52, -3.38, 56.1], [-4.52, -3.38, 53.31], [-2.23, -3.38, 52.02], [-3.35, -5.42, 48.87], [-2.25, -3.39, 47.59], [-2.25, -3.38, 44.8], [-3.34, -5.42, 43.51], [-2.23, -3.38, 40.37], [-4.53, -3.38, 39.08], [-4.52, -3.38, 36.29], [-2.23, -3.38, 35.01], [-3.35, -5.42, 31.86], [-2.25, -3.39, 30.59], [-2.23, -3.4, 27.79], [-3.33, -5.43, 26.47], [-9.01, -7.45, 57.39], [-4.52, -7.45, 56.1], [-4.52, -7.45, 53.31], [-9.01, -7.45, 52.02], [-3.35, -9.49, 48.87], [-9.03, -7.46, 47.59], [-9.03, -7.45, 44.8], [-3.34, -9.48, 43.51], [-9.01, -7.45, 40.37], [-4.53, -7.45, 39.08], [-4.52, -7.45, 36.29], [-9.01, -7.45, 35.01], [-3.35, -9.49, 31.86], [-9.03, -7.46, 30.59], [-9.0, -7.45, 27.8], [-3.32, -9.5, 26.5]], "relaxed_positions_A": [[-5.08, -5.09, 6.61], [-6.78, -6.78, 6.64], [-6.78, -6.78, 8.98], [-5.08, -5.08, 8.99], [-5.08, -5.08, 11.37], [-6.78, -6.78, 11.37], [-6.78, -6.78, 13.77], [-5.08, -5.08, 13.77], [-5.08, -5.08, 16.16], [-6.78, -6.78, 16.16], [-6.78, -6.78, 18.56], [-5.08, -5.08, 18.56], [-5.08, -5.08, 20.95], [-6.78, -6.78, 20.96], [-6.78, -6.78, 23.32], [-5.09, -5.08, 23.29], [-5.08, -1.7, 6.61], [-6.78, -3.39, 6.64], [-6.78, -3.39, 8.98], [-5.08, -1.69, 8.99], [-5.08, -1.69, 11.37], [-6.78, -3.39, 11.37], [-6.78, -3.39, 13.77], [-5.08, -1.69, 13.77], [-5.08, -1.69, 16.16], [-6.78, -3.39, 16.16], [-6.78, -3.39, 18.56], [-5.08, -1.69, 18.56], [-5.08, -1.69, 20.95], [-6.78, -3.39, 20.95], [-6.78, -3.39, 23.31], [-5.09, -1.69, 23.29], [-8.47, -5.09, 6.61], [-3.39, -6.78, 6.64], [-3.39, -6.78, 8.98], [-1.7, -5.08, 8.99], [-1.69, -5.08, 11.37], [-3.39, -6.78, 11.37], [-3.39, -6.78, 13.77], [-1.69, -5.08, 13.77], [-1.69, -5.08, 16.16], [-3.39, -6.78, 16.16], [-3.39, -6.78, 18.56], [-1.69, -5.08, 18.56], [-1.7, -5.08, 20.95], [-3.39, -6.78, 20.96], [-3.39, -6.78, 23.32], [-8.47, -5.08, 23.29], [-1.69, -1.7, 6.61], [-3.39, -3.39, 6.64], [-3.39, -3.39, 8.98], [-1.7, -1.69, 8.99], [-1.69, -1.69, 11.37], [-3.39, -3.39, 11.37], [-3.39, -3.39, 13.77], [-1.69, -1.69, 13.77], [-1.69, -1.69, 16.16], [-3.39, -3.39, 16.16], [-3.39, -3.39, 18.56], [-1.69, -1.69, 18.56], [-1.7, -1.69, 20.95], [-3.39, -3.39, 20.96], [-3.39, -3.39, 23.32], [-1.69, -1.7, 23.29], [-5.08, -8.48, 6.61], [-3.39, -0.0, 6.64], [-3.39, -0.0, 8.98], [-5.08, -8.47, 8.99], [-5.08, -8.47, 11.37], [-3.39, 0.0, 11.37], [-3.39, 0.0, 13.77], [-5.08, -8.47, 13.77], [-5.08, -8.47, 16.16], [-3.39, 0.0, 16.16], [-6.78, -10.17, 18.56], [-5.08, -8.47, 18.56], [-5.08, -8.47, 20.95], [-6.78, -10.17, 20.96], [-3.39, 0.0, 23.32], [-5.09, -8.47, 23.29], [-8.47, -8.48, 6.61], [-6.78, -0.0, 6.64], [-6.78, -0.0, 8.98], [-8.47, -8.47, 8.99], [-8.47, -8.47, 11.37], [-10.17, -10.17, 11.37], [-6.78, 0.0, 13.77], [-8.47, -8.47, 13.77], [-8.47, -8.47, 16.16], [-10.17, -10.17, 16.16], [-6.78, 0.0, 18.56], [-8.47, -8.47, 18.56], [-8.47, -8.47, 20.95], [-10.17, -10.17, 20.96], [-3.39, -10.17, 23.32], [-8.47, -8.47, 23.29], [-5.61, -9.49, 57.35], [-7.9, -9.49, 56.06], [-7.9, -9.49, 53.27], [-5.61, -9.49, 51.98], [-3.34, -1.36, 48.83], [-5.63, -9.5, 47.55], [-5.63, -9.49, 44.76], [-3.34, -1.36, 43.48], [-5.61, -9.49, 40.33], [-7.91, -9.49, 39.04], [-7.9, -9.49, 36.26], [-5.61, -9.49, 34.97], [-3.34, -1.36, 31.82], [-5.64, -9.49, 30.54], [-5.61, -9.52, 27.75], [-3.33, -1.37, 26.44], [-5.61, -1.36, 57.35], [-1.12, -1.36, 56.06], [-1.12, -1.35, 53.27], [-5.61, -1.35, 51.98], [-6.73, -3.39, 48.83], [-5.63, -1.36, 47.55], [-5.63, -1.36, 44.76], [-6.72, -3.39, 43.48], [-5.61, -1.36, 40.33], [-1.13, -1.36, 39.04], [-1.12, -1.35, 36.26], [-5.61, -1.35, 34.97], [-6.73, -3.39, 31.82], [-5.63, -1.36, 30.54], [-5.6, -1.35, 27.76], [-6.7, -3.39, 26.5], [-5.61, -5.42, 57.35], [-7.9, -5.42, 56.06], [-7.9, -5.42, 53.27], [-5.61, -5.42, 51.98], [-6.73, -7.46, 48.83], [-5.63, -5.43, 47.55], [-5.63, -5.42, 44.76], [-6.72, -7.46, 43.48], [-5.61, -5.42, 40.33], [-7.91, -5.42, 39.04], [-7.9, -5.42, 36.26], [-5.61, -5.42, 34.97], [-6.73, -7.46, 31.82], [-5.63, -5.43, 30.54], [-5.6, -5.44, 27.76], [-6.71, -7.47, 26.48], [-2.22, -3.39, 57.35], [-4.51, -3.39, 56.06], [-4.51, -3.39, 53.27], [-2.22, -3.39, 51.98], [-3.34, -5.43, 48.83], [-2.24, -3.4, 47.55], [-2.24, -3.39, 44.76], [-3.34, -5.42, 43.48], [-2.23, -3.39, 40.33], [-4.52, -3.39, 39.04], [-4.51, -3.39, 36.26], [-2.22, -3.39, 34.97], [-3.34, -5.43, 31.82], [-2.25, -3.39, 30.54], [-2.23, -3.39, 27.75], [-3.33, -5.42, 26.44], [-9.0, -7.46, 57.35], [-4.51, -7.46, 56.06], [-4.51, -7.45, 53.27], [-9.0, -7.45, 51.98], [-3.34, -9.49, 48.83], [-9.02, -7.46, 47.55], [-9.02, -7.46, 44.76], [-3.34, -9.49, 43.48], [-9.0, -7.46, 40.33], [-4.52, -7.46, 39.04], [-4.51, -7.45, 36.26], [-9.0, -7.45, 34.97], [-3.34, -9.49, 31.82], [-9.02, -7.46, 30.54], [-9.0, -7.44, 27.75], [-3.32, -9.48, 26.48]], "largest_force_eV_per_A": 0.014}, "run_times": ["structure search with the learned potential PET-MAD and D3 (176 atoms): 115 s on 16 vCPUs (Intel Xeon).", "r²SCAN+rVV10 potentials and edges of a bulk crystal in our DFT code, 2 runs (2 to 8 atoms): 4 to 7 s each on 16 vCPUs (AMD EPYC).", "HSE06 band edges of a bulk crystal in our DFT code, 2 runs (2 to 8 atoms): 9 to 10 s each on 16 vCPUs (AMD EPYC).", "r²SCAN+rVV10 relaxation of a slab in our DFT code, 3 runs (80 to 176 atoms): 48 to 1,917 s each on 16 vCPUs (AMD EPYC, Intel Xeon).", "r²SCAN+rVV10 single point of a slab in our DFT code, 3 runs (80 to 176 atoms): 26 to 624 s each on 16 vCPUs (AMD EPYC, Intel Xeon)."]}